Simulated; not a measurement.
{"material": "P-1 HfZrO₄(001) [baddeleyite (001)] on Pnma SrCO₃(101)", "family": "junctions of semiconductors and insulators", "design": {"substrate": "SrCO3", "film": "HfZrO4", "fit": 1}, "method": "One abrupt interface between two stoichiometric slabs in vacuum, at 0 K, with the film strained to the substrate. Indices are on the axes of each space group's standard setting. Each crystal was relaxed beforehand in r²SCAN+rVV10 in VASP. The learned potential PET-MAD ranked its faces and endings, and with D3 chose the arrangement, and but for magnetic metals and some other magnets set the film's thinning and inner displacements and each slab's far face, which DFT holds as they are. r²SCAN+rVV10 in our DFT code (PAW, 480 eV, dipole correction) relaxed up to 6 Å on each side of the interface, and the same atoms of each slab alone, for up to three pairs of endings. The values are those of the pair with the highest work of separation less the cost of its two cuts, which is the potential's less what the bare slabs gain in DFT. Band edges are those of the unstrained bulk crystals in HSE06, plus any spin–orbit shift from r²SCAN in VASP, lined up by the atoms' potentials in each slab's middle, and followed to the interface along any field there.", "check_against_measurements": {"summary": "The valence offsets were compared with published measurements on 103 pairs, whatever face was measured, and the conduction offsets on 40, many of them derived from measured gaps. They were 0.91 and 0.93 eV off (root mean square). Half of the valence offsets were within 0.38 eV, but 19 missed by over 1 eV, and the worst by 3.9 eV. Sorted afterwards, those with a face that is said to be made neutral by a partly filled plane, or with a warning of a field, did no better than predicting no change, and those with a gap of over 6 eV were about 1.2 eV off. The work and the dipole are unchecked. About a fifth of the library was added after this comparison: most of its magnets, ordered alloys and semimetals, every crystal of over 24 atoms, and those with Pr, Nd or a noble gas.", "properties": {"valence offset": {"bar": "missed, with a mean error in a change of 0.92 eV, against a bar of 0.35 and 1.76 for predicting no change", "least_change_taken_as_resolved": "0.95 eV"}, "conduction offset": {"bar": "missed, with a mean error in a change of 0.70 eV, against a bar of 0.35 and 1.42 for predicting no change", "least_change_taken_as_resolved": "0.95 eV"}}}, "warnings": ["HfZrO₄ is a small ordered cell, which stands for a crystal whose mixed atoms are usually disordered. Its gap and band edges may differ from a random one's by a few tenths of an eV.", "Nothing tests how far the two crystals would react in time, or whether this interface could be grown. Other faces, endings or oxygen contents can give very different values."], "caution": "Some of these results are doubtful; see the notes after them.", "substrate": {"formula": "SrCO3", "space_group": "Pnma", "lattice_lengths_A": [5.914, 5.107, 8.407], "face": "(101)", "cells_in_the_ending": 1, "outer_planes_before_relaxing": "O₂, SrC at 0.3 Å, SrO₃ at 1.0 Å, C at 1.2 Å", "on_the_relaxed_bare_face": "each element's outermost atom lies at a depth of 0.0 Å for O, 0.3 Å for C and 0.5 Å for Sr", "hse06_gap_eV": 6.4, "r2scan_rvv10_gap_without_spin_orbit_coupling_eV": 5.05, "spin_orbit_coupling_included": true, "bare_ionisation_energy_eV": 6.77, "bare_electron_affinity_eV": 0.37}, "film": {"formula": "HfZrO4", "space_group": "P-1", "lattice_lengths_A": [5.118, 5.194, 5.295], "face": "(001)", "cells_in_the_ending": 1, "outer_planes_before_relaxing": "O, ZrO at 0.8 Å, HfO at 1.6 Å, O₂ at 2.5 Å (the cut goes through a plane of O₂, and leaves it partly filled, with O)", "on_the_relaxed_bare_face": "each element's outermost atom lies at a depth of 0.0 Å for O, 0.9 Å for Zr and 1.2 Å for Hf", "note": "The lattice lengths are the unstrained crystal's, and the bare levels the strained film's.", "hse06_gap_eV": 5.37, "r2scan_rvv10_gap_without_spin_orbit_coupling_eV": 4.29, "spin_orbit_coupling_included": true, "bare_ionisation_energy_eV": 8.3, "bare_electron_affinity_eV": 2.93}, "fit": "2 cells of HfZrO₄(001) on 1 of SrCO₃(101), with [100] along [010], in 52.5 Å² and 176 atoms; the film is strained by −0.2% and −1.1% in the plane and +0.5% along its normal", "values": {"valence_offset_eV": 0.74, "conduction_offset_eV": -0.29, "work_of_separation_J_per_m2": 1.02, "shortest_distance_across_A": 2.24, "interface_dipole_eV": 2.27, "alignment": "straddling (type I), with the lower conduction edge in HfZrO₄ and the higher valence edge in HfZrO₄"}, "standard_errors": {}, "definitions": {"valence_offset_eV": "The film's valence edge less the substrate's.", "conduction_offset_eV": "The film's conduction edge less the substrate's.", "work_of_separation_J_per_m2": "The energy to part the interface into two relaxed slabs, with the film still strained.", "shortest_distance_across_A": "The shortest distance between an atom of the substrate and one of the film.", "interface_dipole_eV": "How far joining raises the film's levels against the substrate's, from where a common vacuum level puts them."}, "search": ["the learned potential PET-MAD, with D3's dispersion, relaxed 32 placings of 2 pairs of endings, and has a work of separation of 1.03 J/m² for this one", "SrCO₃ ends, before relaxing and in one cell of its face, in O₂, SrC at 0.3 Å, SrO₃ at 1.0 Å, C at 1.2 Å", "HfZrO₄ ends, before relaxing and in one cell of its face, in O, ZrO at 0.8 Å, HfO at 1.6 Å, O₂ at 2.5 Å (the cut goes through a plane of O₂, and leaves it partly filled, with O)", "HfZrO₄'s indices are on its ordered cell's axes, and its (001) is the (001) face of its parent baddeleyite"], "other_endings": ["in the same DFT with HfZrO₄ ending in O, HfO at 0.8 Å, ZrO at 1.5 Å, O₂ at 2.5 Å (the cut goes through a plane of O₂, and leaves it partly filled, with O), which ranks 0.09 J/m² behind: valence offset +0.57 eV, conduction offset −0.46 eV, dipole +2.18 eV and work of separation 0.97 J/m², with a bare ionisation energy of 8.38 eV for HfZrO₄ and Hf–O nearest across (its joined cell's furthest atom, of O, moved 1.77 Å; less sure, for a rearranged joined cell)"], "bonding": "shortest distance across 2.24 Å (Zr–O, the film's atom first); contacts within 1.17 times their covalent radii and 0.7 Å of both atoms' shortest: Zr–O 5.7 per nm² at 2.24–2.75 Å, O–Sr 5.7 per nm² at 2.43–2.44 Å, Hf–O 1.9 per nm² at 2.47 Å", "structure": {"cell_A": [[5.107, 0.0, 0.0], [0.0, 10.279, 0.0], [0.0, 0.0, 53.76]], "symbols": "O O Sr C O O O Sr C O O C Sr O O O C Sr O O O O Sr C O O O Sr C O O C Sr O O O C Sr O O O O Sr C O O O Sr C O O C Sr O O O C Sr O O O O Sr C O O O Sr C O O C Sr O O O C Sr O O O O Zr Hf O O O O Hf Zr O O O O Zr Hf O O O O Hf Zr O O O O Zr Hf O O O O Hf Zr O O O O Zr Hf O O O O Hf Zr O O O O Zr Hf O O O O Hf Zr O O O O Zr Hf O O O O Hf Zr O O O O Zr Hf O O O O Hf Zr O O O O Zr Hf O O O O Hf Zr O O", "substrate_atoms": 80, "positions_from_the_learned_potential_A": [[4.95, 10.05, 6.81], [2.7, 10.06, 6.81], [1.27, 1.91, 7.29], [3.82, 0.29, 7.13], [0.16, 4.2, 7.64], [2.38, 4.18, 7.66], [3.83, 1.42, 7.79], [1.27, 8.33, 7.95], [1.28, 4.77, 7.91], [3.83, 7.77, 8.65], [1.28, 5.93, 8.52], [3.83, 8.76, 9.45], [3.83, 5.32, 9.43], [1.28, 1.89, 9.72], [4.94, 9.29, 9.84], [2.72, 9.29, 9.83], [1.28, 3.01, 10.36], [3.83, 1.37, 10.39], [0.16, 3.55, 10.7], [2.39, 3.55, 10.71], [4.94, 6.63, 11.59], [2.72, 6.63, 11.58], [1.28, 8.81, 11.92], [3.83, 7.15, 11.97], [0.16, 0.88, 12.46], [2.4, 0.88, 12.46], [3.83, 8.24, 12.66], [1.28, 4.82, 12.73], [1.28, 1.41, 12.83], [3.83, 4.31, 13.51], [1.28, 2.43, 13.62], [3.83, 5.33, 14.3], [3.83, 1.92, 14.4], [1.28, 8.77, 14.47], [4.95, 5.86, 14.68], [2.71, 5.86, 14.68], [1.28, 9.86, 15.16], [3.83, 8.21, 15.21], [0.16, 0.12, 15.54], [2.4, 0.12, 15.54], [4.95, 3.22, 16.43], [2.71, 3.22, 16.43], [1.28, 5.4, 16.76], [3.83, 3.75, 16.81], [0.16, 7.75, 17.29], [2.4, 7.75, 17.29], [3.83, 4.84, 17.5], [1.28, 1.41, 17.56], [1.28, 8.28, 17.67], [3.83, 0.91, 18.35], [1.28, 9.3, 18.46], [3.83, 1.93, 19.14], [3.83, 8.79, 19.24], [1.28, 5.37, 19.31], [4.95, 2.46, 19.51], [2.71, 2.46, 19.51], [1.28, 6.45, 19.99], [3.84, 4.8, 20.06], [0.17, 7.0, 20.36], [2.4, 6.97, 20.37], [4.95, 10.12, 21.23], [2.72, 10.08, 21.35], [1.27, 2.06, 21.59], [3.85, 0.35, 21.63], [0.19, 4.4, 22.14], [2.42, 4.34, 22.27], [3.86, 1.46, 22.28], [1.27, 8.26, 22.32], [1.3, 4.9, 22.57], [3.87, 7.75, 23.0], [1.29, 5.94, 23.33], [4.07, 8.26, 24.16], [3.86, 5.43, 24.16], [1.26, 1.99, 24.15], [4.91, 9.21, 24.33], [3.42, 7.76, 25.16], [1.25, 2.79, 25.14], [3.84, 1.08, 24.76], [0.43, 3.75, 25.26], [2.2, 2.55, 26.05], [0.54, 6.85, 46.95], [2.84, 4.24, 46.63], [4.41, 8.14, 46.06], [1.67, 5.63, 45.77], [3.2, 6.83, 45.27], [0.1, 4.51, 44.87], [0.49, 7.12, 44.37], [2.44, 4.85, 43.85], [4.12, 5.99, 43.46], [1.26, 3.42, 43.07], [2.91, 7.41, 42.69], [4.77, 4.51, 42.11], [0.14, 6.99, 41.8], [1.96, 4.06, 41.11], [3.69, 8.12, 40.83], [0.79, 5.56, 40.4], [2.51, 6.63, 40.11], [4.34, 4.46, 39.42], [4.84, 7.08, 39.2], [1.56, 4.91, 38.5], [3.28, 5.98, 38.21], [0.38, 3.41, 37.78], [2.11, 7.48, 37.5], [3.9, 4.52, 36.79], [4.41, 7.0, 36.57], [1.1, 4.05, 35.86], [2.83, 8.11, 35.58], [5.04, 5.55, 35.15], [1.65, 6.62, 34.86], [3.48, 4.45, 34.16], [3.98, 7.07, 33.95], [0.7, 4.9, 33.25], [2.42, 5.97, 32.96], [4.62, 3.4, 32.53], [1.25, 7.47, 32.25], [3.07, 4.53, 31.56], [3.55, 7.01, 31.26], [0.3, 4.12, 30.69], [1.96, 8.14, 30.29], [4.22, 5.54, 29.91], [0.79, 6.67, 29.53], [2.73, 4.43, 28.97], [3.14, 7.06, 28.52], [0.08, 4.64, 28.11], [1.55, 5.94, 27.63], [3.83, 3.43, 27.33], [0.46, 7.3, 26.77], [2.9, 5.04, 26.39], [0.54, 1.71, 46.95], [2.84, 9.38, 46.63], [4.41, 3.0, 46.06], [1.67, 0.49, 45.77], [3.2, 1.69, 45.27], [0.1, 9.65, 44.87], [0.49, 1.98, 44.37], [2.44, 9.99, 43.85], [4.12, 0.85, 43.46], [1.26, 8.56, 43.07], [2.91, 2.27, 42.69], [4.77, 9.65, 42.11], [0.14, 1.85, 41.8], [1.96, 9.2, 41.11], [3.69, 2.98, 40.83], [0.79, 0.42, 40.4], [2.51, 1.49, 40.11], [4.34, 9.6, 39.42], [4.84, 1.94, 39.2], [1.56, 10.05, 38.5], [3.28, 0.84, 38.21], [0.38, 8.55, 37.78], [2.11, 2.34, 37.5], [3.9, 9.66, 36.79], [4.41, 1.86, 36.57], [1.1, 9.19, 35.86], [2.83, 2.97, 35.58], [5.04, 0.41, 35.15], [1.65, 1.48, 34.86], [3.48, 9.59, 34.16], [3.98, 1.93, 33.95], [0.7, 10.04, 33.25], [2.42, 0.83, 32.96], [4.62, 8.54, 32.53], [1.25, 2.33, 32.25], [3.06, 9.66, 31.56], [3.54, 1.86, 31.28], [0.29, 9.26, 30.68], [1.96, 2.96, 30.3], [4.17, 0.39, 29.88], [0.69, 1.57, 29.5], [2.66, 9.58, 28.96], [3.02, 1.93, 28.63], [0.01, 9.76, 28.1], [1.48, 0.81, 27.63], [3.89, 8.5, 27.21], [4.99, 1.79, 26.79], [2.67, 10.0, 26.41]], "relaxed_positions_A": [[4.95, 10.05, 6.81], [2.7, 10.06, 6.81], [1.27, 1.91, 7.29], [3.82, 0.29, 7.13], [0.16, 4.2, 7.64], [2.38, 4.18, 7.66], [3.83, 1.42, 7.79], [1.27, 8.33, 7.95], [1.28, 4.77, 7.91], [3.83, 7.77, 8.65], [1.28, 5.93, 8.52], [3.83, 8.76, 9.45], [3.83, 5.32, 9.43], [1.28, 1.89, 9.72], [4.94, 9.29, 9.84], [2.72, 9.29, 9.83], [1.28, 3.01, 10.36], [3.83, 1.37, 10.39], [0.16, 3.55, 10.7], [2.39, 3.55, 10.71], [4.94, 6.63, 11.59], [2.72, 6.63, 11.58], [1.28, 8.81, 11.92], [3.83, 7.15, 11.97], [0.16, 0.88, 12.46], [2.4, 0.88, 12.46], [3.83, 8.24, 12.66], [1.28, 4.82, 12.73], [1.28, 1.41, 12.83], [3.83, 4.31, 13.51], [1.28, 2.43, 13.62], [3.83, 5.33, 14.3], [3.83, 1.92, 14.4], [1.28, 8.77, 14.47], [4.95, 5.86, 14.68], [2.71, 5.86, 14.68], [1.28, 9.86, 15.16], [3.83, 8.21, 15.21], [0.16, 0.12, 15.54], [2.4, 0.12, 15.54], [4.95, 3.22, 16.43], [2.71, 3.22, 16.43], [1.28, 5.4, 16.76], [3.83, 3.75, 16.81], [0.16, 7.75, 17.29], [2.4, 7.75, 17.29], [3.83, 4.84, 17.5], [1.28, 1.41, 17.56], [1.28, 8.28, 17.67], [3.83, 0.91, 18.35], [1.28, 9.3, 18.46], [3.83, 1.93, 19.14], [3.83, 8.79, 19.24], [1.28, 5.37, 19.31], [4.95, 2.46, 19.51], [2.71, 2.46, 19.51], [1.28, 6.46, 19.99], [3.84, 4.81, 20.09], [0.18, 7.0, 20.35], [2.4, 6.98, 20.36], [4.96, 10.11, 21.22], [2.72, 10.07, 21.33], [1.28, 2.05, 21.6], [3.85, 0.35, 21.62], [0.19, 4.39, 22.13], [2.42, 4.33, 22.25], [3.86, 1.46, 22.27], [1.28, 8.26, 22.35], [1.29, 4.9, 22.56], [3.88, 7.75, 22.98], [1.28, 5.93, 23.32], [4.05, 8.26, 24.16], [3.86, 5.43, 24.17], [1.28, 1.96, 24.12], [4.9, 9.21, 24.33], [3.39, 7.76, 25.14], [1.27, 2.78, 25.11], [3.86, 1.1, 24.76], [0.43, 3.72, 25.21], [2.21, 2.55, 26.03], [0.53, 6.85, 46.94], [2.83, 4.25, 46.62], [4.39, 8.14, 46.04], [1.66, 5.63, 45.75], [3.19, 6.83, 45.25], [0.09, 4.52, 44.86], [0.48, 7.12, 44.36], [2.43, 4.85, 43.84], [4.11, 5.99, 43.44], [1.24, 3.42, 43.05], [2.9, 7.41, 42.67], [4.76, 4.51, 42.09], [0.13, 6.99, 41.78], [1.95, 4.06, 41.1], [3.68, 8.12, 40.81], [0.78, 5.56, 40.38], [2.5, 6.63, 40.09], [4.33, 4.46, 39.4], [4.83, 7.08, 39.18], [1.55, 4.91, 38.48], [3.26, 5.98, 38.19], [0.37, 3.41, 37.76], [2.1, 7.48, 37.48], [3.89, 4.52, 36.78], [4.4, 7.0, 36.55], [1.09, 4.05, 35.84], [2.82, 8.11, 35.56], [5.03, 5.55, 35.13], [1.64, 6.62, 34.84], [3.47, 4.45, 34.15], [3.96, 7.07, 33.93], [0.68, 4.9, 33.23], [2.4, 5.97, 32.94], [4.61, 3.4, 32.51], [1.24, 7.47, 32.23], [3.05, 4.53, 31.53], [3.54, 7.01, 31.24], [0.29, 4.12, 30.66], [1.95, 8.14, 30.28], [4.21, 5.55, 29.89], [0.78, 6.66, 29.52], [2.72, 4.43, 28.95], [3.14, 7.06, 28.51], [0.08, 4.63, 28.08], [1.54, 5.94, 27.62], [3.82, 3.43, 27.33], [0.43, 7.28, 26.74], [2.89, 5.04, 26.37], [0.53, 1.71, 46.94], [2.83, 9.38, 46.62], [4.39, 3.0, 46.04], [1.66, 0.49, 45.75], [3.19, 1.69, 45.25], [0.09, 9.65, 44.86], [0.48, 1.98, 44.36], [2.43, 9.99, 43.84], [4.11, 0.85, 43.44], [1.24, 8.56, 43.05], [2.9, 2.27, 42.67], [4.76, 9.65, 42.09], [0.13, 1.85, 41.78], [1.95, 9.2, 41.1], [3.68, 2.98, 40.81], [0.78, 0.42, 40.38], [2.5, 1.49, 40.09], [4.33, 9.6, 39.4], [4.83, 1.94, 39.18], [1.55, 10.05, 38.48], [3.26, 0.84, 38.19], [0.37, 8.55, 37.76], [2.1, 2.34, 37.48], [3.89, 9.66, 36.78], [4.4, 1.86, 36.55], [1.09, 9.19, 35.84], [2.82, 2.97, 35.56], [5.03, 0.41, 35.13], [1.64, 1.48, 34.84], [3.47, 9.59, 34.15], [3.96, 1.93, 33.93], [0.68, 10.04, 33.23], [2.4, 0.83, 32.94], [4.61, 8.54, 32.51], [1.24, 2.33, 32.23], [3.04, 9.66, 31.53], [3.53, 1.86, 31.27], [0.28, 9.26, 30.65], [1.95, 2.97, 30.3], [4.16, 0.39, 29.87], [0.69, 1.57, 29.5], [2.65, 9.58, 28.93], [3.02, 1.92, 28.62], [0.02, 9.75, 28.07], [1.48, 0.81, 27.63], [3.88, 8.5, 27.2], [4.99, 1.8, 26.79], [2.67, 10.01, 26.38]], "largest_force_eV_per_A": 0.037}, "notes_on_the_results": {"warnings": ["HfZrO₄'s bare levels, and so the dipole, are those of its partly filled plane, and may be far from a real surface's. So may the line-up, where the crystals hardly bond.", "The joined cell has rearranged, moving an atom of O in SrCO₃ by 1.9 Å, and another search could end elsewhere."]}, "run_times": ["structure search with the learned potential PET-MAD and D3 (176 atoms): 692 s on 16 vCPUs (AMD EPYC).", "r²SCAN+rVV10 potentials and edges of a bulk crystal in our DFT code, 2 runs (12 to 20 atoms): 6 to 7 s each on 16 vCPUs (AMD EPYC).", "HSE06 band edges of a bulk crystal in our DFT code, 2 runs (12 to 20 atoms): 9 s each on 16 vCPUs (AMD EPYC).", "r²SCAN+rVV10 relaxation of a slab in our DFT code, 5 runs (80 to 176 atoms): 89 to 895 s each on 16 vCPUs (Intel Xeon).", "r²SCAN+rVV10 single point of a slab in our DFT code, 5 runs (80 to 176 atoms): 44 to 277 s each on 16 vCPUs (Intel Xeon)."]}